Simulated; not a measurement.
{"formula": "BaSi2P2", "space_group": "P4_2mc", "property": "Bader charges", "method": {"name": "r²SCAN, with Bader's analysis of the density", "program": "our DFT code", "known_error": "In our tests on over 100 crystals, our DFT code's and VASP's mean charges of an element differed by 0.01 e in the median, and by about 0.3 e at most, in perchlorates, where our DFT code's match a calculation with all the electrons."}, "notes": ["A Bader charge is not an oxidation state: in a salt it's usually smaller, and in an alloy it also counts how the atoms share the space.", "Our own script averages the atoms' charges, and gives any maximum of the density on a bond between two like atoms of a non-metal or metalloid to those atoms."], "values": {"mean_charges_e": {"Ba": 1.4, "Si": 0.99, "P": -1.69}, "mean_basin_volumes_Å3": {"Ba": 26.3, "Si": 15.5, "P": 30.1}}, "structure": {"cell": {"a": 7.509, "c": 8.347}, "sites": [["Ba", "2a", 0, 0, 0], ["Ba", "2c", 0, 0.5, 0.0302], ["Si", "4e", 0.1671, 0.5, 0.6136], ["Si", "4e", 0.3347, 0.5, 0.3704], ["P", "8f", 0.2382, 0.257, 0.7578]], "relaxed_in": "r²SCAN", "starting_structure": "a guess, made by putting other elements into another crystal's structure, and relaxing or resizing it with learned potentials"}, "ground_state": {"method": "r²SCAN", "program": "our DFT code", "energy_above_hull_meV_per_atom": 0, "magnetic_order": "none"}, "notes_on_the_results": {"notes": ["The remaining notes are on the crystal's structure and ground state.", "At its size, the gap in r²SCAN is typically 20 to 40% too narrow, by our tests, and can be under half the real one."]}, "run_times": {"this_property": ["Our DFT code, r²SCAN single point with Bader charges (20 atoms, 5×5×5 k-mesh): 60 s on 4 vCPUs (AMD EPYC)."]}}